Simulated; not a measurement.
{"material": "P6/mmm FeSn(0001) on P6₃mc GaN(10-10)", "family": "metals on semiconductors and insulators", "design": {"substrate": "GaN", "film": "FeSn", "fit": 1}, "method": "One abrupt interface between two stoichiometric slabs in vacuum, at 0 K, with the film strained to the substrate. Indices are on the axes of each space group's standard setting. Each crystal was relaxed beforehand in r²SCAN+rVV10 in VASP. The learned potential PET-MAD ranked its faces and endings, and with D3 chose the arrangement, and but for magnetic metals and some other magnets set the film's thinning and inner displacements and each slab's far face, which DFT holds as they are. r²SCAN+rVV10 in our DFT code (PAW, 480 eV, dipole correction) relaxed up to 6 Å on each side of the interface, and the same atoms of each slab alone, for up to three pairs of endings. The values are those of the pair with the highest work of separation less the cost of its two cuts, which is the potential's less what the bare slabs gain in DFT. Band edges are those of the unstrained bulk crystals in HSE06, plus any spin–orbit shift from r²SCAN in VASP, lined up by the atoms' potentials in each slab's middle, and followed to the interface along any field there.", "check_against_measurements": {"summary": "The barriers were compared with published measurements on 249 pairs, whatever face was measured and with a pair's two barriers related by its measured gap, and were 0.45 eV off for electrons and 0.53 for holes (root mean square), with the largest misses on wide gaps. Their differences between two substrates under one metal beat predicting none, though for electrons only narrowly without the gaps of over 5 eV, but those between two metals on one substrate didn't: they were 0.44 eV off against 0.38, though 70% of those measured at 0.2 eV or more had the right sign. The works were compared with those of 62 pairs, mostly from liquid drops on ceramics or glass and then raised by 28% (the median by which the solid metals' calculated surface energies exceed their liquids' measured surface tensions), and were 0.76 J/m² too high on average, most of all on nitrides, SiC and diamond, and their differences were worse than predicting none (1.04 against 0.54 J/m²). The dipole is unchecked. Where two metals' barriers were calculated to differ by 0.65 eV or more, the measured difference was typically a third of that, so a ranking of metals is the calculation's, and may not hold in real contacts. The 25 electron barriers that were calculated at 0.6 eV or less, with 1.5 eV or more for holes, were 0.5 eV too low on average. About a fifth of the library was added after this comparison: most of its magnets, ordered alloys and semimetals, every crystal of over 24 atoms, and those with Pr, Nd or a noble gas. Eleven electron barriers with those metals, seven of them Cr's, were then 0.77 eV off, or 0.43 without Cr on BN, which was 2.2 eV too low. Three more were stopped unfinished.", "properties": {"electron barrier": {"bar": "missed, with an error in a change of substrate of 0.63 eV, against a bar of 0.40 and 1.31 for predicting no change", "least_change_taken_as_resolved": "0.65 eV"}, "hole barrier": {"bar": "missed, with an error in a change of substrate of 0.80 eV, against a bar of 0.40 and 1.71 for predicting no change", "least_change_taken_as_resolved": "0.8 eV"}}, "failed": {"a barrier's change between two metals on one substrate": "an error of 0.44 eV, against a bar of 0.40 and 0.38 for predicting no change", "work of separation": "an error in a change of 1.04 J/m², against a bar of 0.45 and 0.54 for predicting no change"}}, "known_limit": "Against measurements of liquid metals on crystals with a gap, this method's works of separation did worse than predicting no change. They are those of ideal, clean faces, and can be many times the measured ones, above all on diamond, SiC and nitrides.", "warnings": ["r²SCAN often makes a magnetic metal's moments too large, as it may FeSn's.", "Nothing tests how far the two crystals would react in time, or whether this interface could be grown. Other faces, endings or oxygen contents can give very different values."], "substrate": {"formula": "GaN", "space_group": "P6_3mc", "lattice_lengths_A": [3.182, 3.182, 5.183], "face": "(10-10)", "cells_in_the_ending": 1, "outer_planes_before_relaxing": "GaN, GaN at 0.9 Å, GaN at 2.8 Å", "on_the_relaxed_bare_face": "each element's outermost atom lies at a depth of 0.0 Å for N and 0.2 Å for Ga", "hse06_gap_eV": 3.2, "r2scan_rvv10_gap_without_spin_orbit_coupling_eV": 2.32, "spin_orbit_coupling_included": true, "bare_ionisation_energy_eV": 6.54, "bare_electron_affinity_eV": 3.34}, "film": {"formula": "FeSn", "space_group": "P6/mmm", "lattice_lengths_A": [5.29, 5.29, 4.48], "face": "(0001)", "cells_in_the_ending": 1, "outer_planes_before_relaxing": "Fe₃Sn, Sn₂ at 2.2 Å", "on_the_relaxed_bare_face": "each element's outermost atom lies at a depth of 0.0 Å for Sn and 0.4 Å for Fe", "note": "The lattice lengths are the unstrained crystal's, and the bare levels the strained film's.", "bare_work_function_eV": 4.69}, "fit": "2 cells of FeSn(0001) on 3 of GaN(10-10), with [11-20] along [0001], in 49.5 Å² and 120 atoms; the film is strained by +4.2% and −2.0% in the plane and −1.2% along its normal", "values": {"electron_barrier_eV": 1.28, "hole_barrier_eV": 1.91, "work_of_separation_J_per_m2": 2.09, "shortest_distance_across_A": 2.17, "interface_dipole_eV": 0.06}, "standard_errors": {}, "definitions": {"electron_barrier_eV": "The substrate's conduction edge less the Fermi level.", "hole_barrier_eV": "The Fermi level less the substrate's valence edge.", "work_of_separation_J_per_m2": "The energy to part the interface into two relaxed slabs, with the film still strained.", "shortest_distance_across_A": "The shortest distance between an atom of the substrate and one of the film.", "interface_dipole_eV": "How far joining raises the film's levels against the substrate's, from where a common vacuum level puts them."}, "search": ["the learned potential PET-MAD, with D3's dispersion, relaxed 30 placings of 3 pairs of endings, and has a work of separation of 2.49 J/m² for this one", "GaN ends, before relaxing and in one cell of its face, in GaN, GaN at 0.9 Å, GaN at 2.8 Å", "FeSn ends, before relaxing and in one cell of its face, in Fe₃Sn, Sn₂ at 2.2 Å", "the potential has no spin, and was given Cr in place of Fe", "in the search, magnetic FeSn kept its bulk's structure throughout"], "other_endings": ["in the same DFT with FeSn ending in Sn₂, Fe₃Sn at 2.2 Å, which ranks 1.26 J/m² behind: electron barrier 1.12 eV, hole barrier 2.08 eV, dipole +0.16 eV and work of separation 0.93 J/m², with a bare work function of 4.62 eV for FeSn and Sn–N nearest across (its joined cell's furthest atom, of Sn, moved 0.13 Å)"], "bonding": "shortest distance across 2.17 Å (Sn–N, the film's atom first); contacts within 1.17 times their covalent radii and 0.7 Å of both atoms' shortest: Sn–N 2.0 per nm² at 2.17 Å, Fe–N 2.0 per nm² at 2.34 Å, Fe–Ga 12.1 per nm² at 2.42–2.81 Å", "magnetism": ["bulk FeSn is ferromagnetic, with 2.5 µB on Fe and 2.4 µB for each formula unit, which came lowest from 10 collinear starts in VASP's r²SCAN before it was relaxed, by 7 meV for each magnetic atom; longer and non-collinear orders weren't tried, and the real crystal's may differ", "in our DFT code's spheres, which differ from VASP's, its magnetic atoms nearest the interface have 2.2 to 3.0 µB on Fe, against 2.9 to 3.0 µB on Fe at the bare face; inside the slab they have 2.5 to 2.6 µB on Fe", "with spins started as in the bulk, the joined cell has 44.3 µB, and its parts 44.4"], "moments_of_the_structures_atoms_bohr_magnetons": [0.0, 0.0, -0.0, 0.0, 0.0, 0.0, -0.0, 0.0, 0.0, 0.0, -0.0, 0.0, 0.0, -0.0, -0.0, 0.0, 0.0, -0.0, -0.0, 0.0, 0.0, -0.0, -0.0, 0.01, 0.0, -0.03, -0.01, 0.08, 0.0, 0.0, -0.0, 0.0, 0.0, 0.0, 0.0, 0.0, 0.0, 0.0, 0.0, 0.0, 0.0, 0.0, -0.0, 0.0, 0.0, -0.0, -0.0, 0.0, 0.0, -0.0, -0.0, 0.0, 0.0, -0.03, -0.01, -0.04, 0.0, 0.0, -0.0, 0.0, 0.0, 0.0, 0.0, 0.0, 0.0, 0.0, -0.0, 0.0, 0.0, -0.0, -0.0, 0.0, -0.0, -0.0, -0.0, 0.0, 0.0, -0.0, -0.0, 0.0, 0.0, -0.0, -0.02, 0.08, -0.05, -0.05, 2.62, 2.6, 2.62, -0.09, -0.06, -0.06, 2.6, 2.57, 2.61, -0.09, -0.04, -0.06, 2.9, 2.25, 2.75, -0.04, -0.05, -0.05, 2.62, 2.6, 2.62, -0.08, -0.06, -0.06, 2.61, 2.51, 2.59, -0.08, -0.06, -0.04, 2.75, 3.04, 2.91, 0.0], "structure": {"cell_A": [[0.0, 5.183, 0.0], [-9.547, 0.0, 0.0], [0.0, 0.0, 44.8]], "symbols": "Ga N Ga N Ga N Ga N Ga N Ga N Ga N Ga N Ga N Ga N Ga N Ga N Ga N Ga N Ga N Ga N Ga N Ga N Ga N Ga N Ga N Ga N Ga N Ga N Ga N Ga N Ga N Ga N Ga N Ga N Ga N Ga N Ga N Ga N Ga N Ga N Ga N Ga N Ga N Ga N Ga N Ga N Sn Sn Fe Fe Fe Sn Sn Sn Fe Fe Fe Sn Sn Sn Fe Fe Fe Sn Sn Sn Fe Fe Fe Sn Sn Sn Fe Fe Fe Sn Sn Sn Fe Fe Fe Sn", "substrate_atoms": 84, "positions_from_the_learned_potential_A": [[-3.18, 5.01, 7.36], [-3.18, 3.22, 7.09], [-4.77, 2.61, 7.9], [-4.77, 0.66, 7.97], [-4.77, 5.16, 9.87], [-4.77, 3.22, 9.82], [-6.36, 2.61, 10.72], [-6.37, 0.65, 10.73], [-3.18, 5.18, 12.57], [-3.18, 3.23, 12.57], [-4.77, 2.59, 13.49], [-4.77, 0.64, 13.49], [-4.77, 5.18, 15.33], [-4.77, 3.23, 15.33], [-6.36, 2.59, 16.25], [-6.36, 0.64, 16.25], [-3.18, 5.18, 18.08], [-3.18, 3.23, 18.08], [-4.77, 2.59, 19.0], [-4.77, 0.64, 19.0], [-4.8, 0.01, 20.86], [-4.81, 3.24, 20.83], [-6.36, 2.6, 21.78], [-6.37, 0.64, 21.94], [-3.18, 0.02, 23.6], [-3.2, 3.28, 23.41], [-4.65, 2.71, 24.48], [-4.69, 0.57, 24.98], [-0.0, 5.01, 7.36], [-9.55, 3.22, 7.09], [-1.59, 2.61, 7.9], [-1.59, 0.66, 7.97], [-1.59, 5.16, 9.87], [-1.59, 3.22, 9.82], [-3.18, 2.61, 10.72], [-3.18, 0.65, 10.73], [-0.0, 5.18, 12.57], [-0.0, 3.23, 12.57], [-1.59, 2.59, 13.49], [-1.59, 0.64, 13.49], [-1.59, 5.18, 15.33], [-1.59, 3.23, 15.33], [-3.18, 2.59, 16.25], [-3.18, 0.64, 16.25], [-0.0, 5.18, 18.08], [-0.0, 3.23, 18.08], [-1.59, 2.59, 19.0], [-1.59, 0.64, 19.0], [-1.59, 0.01, 20.84], [-1.59, 3.25, 20.8], [-3.2, 2.59, 21.64], [-3.22, 0.65, 21.76], [-0.0, 0.02, 23.6], [-9.53, 3.28, 23.41], [-1.59, 2.63, 24.31], [-1.59, 0.7, 24.33], [-6.37, 5.01, 7.36], [-6.36, 3.22, 7.09], [-7.95, 2.61, 7.9], [-7.96, 0.66, 7.97], [-7.96, 5.16, 9.87], [-7.96, 3.22, 9.82], [-9.55, 2.61, 10.72], [-0.0, 0.65, 10.73], [-6.36, 5.18, 12.57], [-6.36, 3.23, 12.57], [-7.96, 2.59, 13.49], [-7.96, 0.64, 13.49], [-7.96, 5.18, 15.33], [-7.96, 3.23, 15.33], [-9.55, 2.59, 16.25], [-9.55, 0.64, 16.25], [-6.36, 5.18, 18.08], [-6.36, 3.23, 18.08], [-7.96, 2.59, 19.0], [-7.96, 0.64, 19.0], [-7.93, 0.01, 20.85], [-7.91, 3.24, 20.82], [-9.53, 2.59, 21.64], [-9.51, 0.65, 21.76], [-6.36, 0.03, 23.83], [-6.36, 3.23, 23.64], [-8.08, 2.71, 24.48], [-8.04, 0.57, 24.99], [-7.96, 0.55, 37.71], [-9.55, 3.14, 37.71], [-8.75, 4.44, 35.5], [-1.59, 3.14, 35.5], [-8.75, 1.85, 35.5], [-1.59, 0.55, 35.5], [-7.96, 0.55, 33.28], [-9.55, 3.14, 33.28], [-8.75, 4.44, 31.07], [-1.59, 3.14, 31.07], [-8.75, 1.85, 31.07], [-1.59, 0.55, 31.07], [-7.96, 0.55, 28.86], [-9.55, 3.14, 28.86], [-8.75, 4.44, 26.64], [-1.59, 3.14, 26.64], [-8.75, 1.85, 26.64], [-1.59, 0.55, 26.64], [-3.18, 3.14, 37.71], [-4.77, 0.55, 37.71], [-3.98, 1.85, 35.5], [-6.36, 0.55, 35.5], [-3.98, 4.44, 35.5], [-6.36, 3.14, 35.5], [-3.18, 3.14, 33.28], [-4.77, 0.55, 33.28], [-3.98, 1.85, 31.07], [-6.36, 0.55, 31.07], [-3.98, 4.44, 31.07], [-6.36, 3.14, 31.07], [-3.18, 3.14, 28.86], [-4.77, 0.55, 28.86], [-3.98, 1.85, 26.64], [-6.36, 0.55, 26.64], [-3.98, 4.44, 26.64], [-6.36, 3.14, 26.64]], "relaxed_positions_A": [[-3.18, 5.01, 7.36], [-3.18, 3.22, 7.09], [-4.77, 2.61, 7.9], [-4.77, 0.66, 7.97], [-4.77, 5.16, 9.87], [-4.77, 3.22, 9.82], [-6.36, 2.61, 10.72], [-6.37, 0.65, 10.73], [-3.18, 5.18, 12.57], [-3.18, 3.23, 12.57], [-4.77, 2.59, 13.49], [-4.77, 0.64, 13.49], [-4.77, 5.18, 15.33], [-4.77, 3.23, 15.33], [-6.36, 2.59, 16.25], [-6.36, 0.64, 16.25], [-3.18, 5.18, 18.08], [-3.18, 3.23, 18.08], [-4.77, 2.59, 19.0], [-4.77, 0.64, 19.0], [-4.79, -0.0, 20.84], [-4.79, 3.23, 20.83], [-6.36, 2.59, 21.77], [-6.37, 0.64, 21.82], [-3.21, 0.02, 23.59], [-3.2, 3.26, 23.52], [-4.74, 2.63, 24.53], [-4.77, 0.61, 24.71], [-0.0, 5.01, 7.36], [-9.55, 3.22, 7.09], [-1.59, 2.61, 7.9], [-1.59, 0.66, 7.97], [-1.59, 5.16, 9.87], [-1.59, 3.22, 9.82], [-3.18, 2.61, 10.72], [-3.18, 0.65, 10.73], [0.0, 5.18, 12.57], [0.0, 3.23, 12.57], [-1.59, 2.59, 13.49], [-1.59, 0.64, 13.49], [-1.59, 5.18, 15.33], [-1.59, 3.23, 15.33], [-3.18, 2.59, 16.25], [-3.18, 0.64, 16.25], [0.0, 5.18, 18.08], [0.0, 3.23, 18.08], [-1.59, 2.59, 19.0], [-1.59, 0.64, 19.0], [-1.59, 0.01, 20.85], [-1.59, 3.24, 20.82], [-3.19, 2.6, 21.72], [-3.21, 0.65, 21.74], [0.02, 0.01, 23.59], [-9.53, 3.26, 23.52], [-1.59, 2.66, 24.5], [-1.59, 0.7, 24.32], [-6.37, 5.01, 7.36], [-6.36, 3.22, 7.09], [-7.95, 2.61, 7.9], [-7.96, 0.66, 7.97], [-7.96, 5.16, 9.87], [-7.96, 3.22, 9.82], [-9.55, 2.61, 10.72], [-0.0, 0.65, 10.73], [-6.36, 5.18, 12.57], [-6.36, 3.23, 12.57], [-7.96, 2.59, 13.49], [-7.96, 0.64, 13.49], [-7.96, 5.18, 15.33], [-7.96, 3.23, 15.33], [-9.55, 2.59, 16.25], [-9.55, 0.64, 16.25], [-6.36, 5.18, 18.08], [-6.36, 3.23, 18.08], [-7.96, 2.59, 19.0], [-7.96, 0.64, 19.0], [-7.94, -0.0, 20.84], [-7.94, 3.23, 20.83], [-9.54, 2.6, 21.72], [-9.52, 0.65, 21.74], [-6.37, -0.0, 23.67], [-6.36, 3.22, 23.62], [-7.99, 2.63, 24.53], [-7.96, 0.6, 24.72], [-7.94, 0.47, 37.81], [-9.53, 3.06, 37.81], [-8.74, 4.35, 35.59], [-1.58, 3.06, 35.59], [-8.74, 1.76, 35.59], [-1.58, 0.47, 35.59], [-7.94, 0.47, 33.38], [-9.53, 3.06, 33.38], [-8.74, 4.35, 31.17], [-1.58, 3.06, 31.17], [-8.74, 1.76, 31.17], [-1.58, 0.47, 31.17], [-7.9, 0.45, 28.9], [-9.57, 3.07, 28.95], [-8.66, 4.32, 26.55], [-1.59, 2.99, 26.9], [-8.73, 1.78, 26.72], [-1.58, 0.39, 26.47], [-3.17, 3.06, 37.81], [-4.76, 0.47, 37.81], [-3.96, 1.76, 35.59], [-6.35, 0.47, 35.59], [-3.96, 4.35, 35.59], [-6.35, 3.06, 35.59], [-3.17, 3.06, 33.38], [-4.76, 0.47, 33.38], [-3.96, 1.76, 31.17], [-6.35, 0.47, 31.17], [-3.96, 4.35, 31.17], [-6.35, 3.06, 31.17], [-3.13, 3.06, 28.96], [-4.8, 0.45, 28.9], [-3.97, 1.77, 26.73], [-6.33, 0.46, 26.44], [-4.02, 4.29, 26.57], [-6.35, 3.05, 27.21]], "largest_force_eV_per_A": 0.045}, "notes_on_the_results": {"warnings": ["Real FeSn is an antiferromagnet, whose ferromagnetic layers alternate in direction."]}, "run_times": ["structure search with the learned potential PET-MAD and D3 (120 atoms): 172 s on 16 vCPUs (Intel Xeon).", "r²SCAN+rVV10 potentials and edges of a bulk crystal in our DFT code (4 atoms): 6 s on 16 vCPUs (Intel Xeon).", "HSE06 band edges of a bulk crystal in our DFT code (4 atoms): 9 s on 16 vCPUs (Intel Xeon).", "r²SCAN+rVV10 relaxation of a slab in our DFT code, 5 runs (36 to 120 atoms): 65 to 1,992 s each on 16 vCPUs (Intel Xeon).", "r²SCAN+rVV10 single point of a slab in our DFT code, 2 runs (120 atoms): 447 to 495 s each on 60 vCPUs (AMD EPYC, Intel Xeon).", "r²SCAN+rVV10 single point of a slab in our DFT code, 3 runs (36 to 84 atoms): 87 to 159 s each on 16 vCPUs (Intel Xeon)."]}